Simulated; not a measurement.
{"material": "P2₁/m Zn₃Mo₂O₉(001) on R-3m NaTmS₂(0001)", "family": "junctions of semiconductors and insulators", "design": {"substrate": "NaTmS2", "film": "Zn3Mo2O9", "fit": 1}, "method": "One abrupt interface between two stoichiometric slabs in vacuum, at 0 K, with the film strained to the substrate. Indices are on the axes of each space group's standard setting. Each crystal was relaxed beforehand in r²SCAN+rVV10 in VASP. The learned potential PET-MAD ranked its faces and endings, and with D3 chose the arrangement, and but for magnetic metals and some other magnets set the film's thinning and inner displacements and each slab's far face, which DFT holds as they are. r²SCAN+rVV10 in our DFT code (PAW, 480 eV, dipole correction) relaxed up to 6 Å on each side of the interface, and the same atoms of each slab alone, for up to three pairs of endings. The values are those of the pair with the highest work of separation less the cost of its two cuts, which is the potential's less what the bare slabs gain in DFT. Band edges are those of the unstrained bulk crystals in HSE06, plus any spin–orbit shift from r²SCAN in VASP, lined up by the atoms' potentials in each slab's middle, and followed to the interface along any field there.", "check_against_measurements": {"summary": "The valence offsets were compared with published measurements on 103 pairs, whatever face was measured, and the conduction offsets on 40, many of them derived from measured gaps. They were 0.91 and 0.93 eV off (root mean square). Half of the valence offsets were within 0.38 eV, but 19 missed by over 1 eV, and the worst by 3.9 eV. Sorted afterwards, those with a face that is said to be made neutral by a partly filled plane, or with a warning of a field, did no better than predicting no change, and those with a gap of over 6 eV were about 1.2 eV off. The work and the dipole are unchecked. About a fifth of the library was added after this comparison: most of its magnets, ordered alloys and semimetals, every crystal of over 24 atoms, and those with Pr, Nd or a noble gas.", "properties": {"valence offset": {"bar": "missed, with a mean error in a change of 0.92 eV, against a bar of 0.35 and 1.76 for predicting no change", "least_change_taken_as_resolved": "0.95 eV"}, "conduction offset": {"bar": "missed, with a mean error in a change of 0.70 eV, against a bar of 0.35 and 1.42 for predicting no change", "least_change_taken_as_resolved": "0.95 eV"}}}, "known_limit": "Where our DFT code holds a lanthanide's 4f shell in the core, it uses pslibrary's PAW files with an added f projector. That projector was set by agreement with VASP, so a repeat in VASP isn't wholly independent.", "warnings": ["The 4f electrons of Tm are held in the core, as for a trivalent atom, by pslibrary's PAW files with an added f projector that was set by agreement with VASP.", "Only those faces of Zn₃Mo₂O₉ that have small cells were tried, so it may have one of lower energy.", "Nothing tests how far the two crystals would react in time, or whether this interface could be grown. Other faces, endings or oxygen contents can give very different values."], "caution": "Some of these results are doubtful; see the notes after them.", "substrate": {"formula": "NaTmS2", "space_group": "R-3m", "lattice_lengths_A": [3.896, 3.896, 19.649], "face": "(0001)", "cells_in_the_ending": 2, "outer_planes_before_relaxing": "Na, S₂ at 1.8 Å", "on_the_relaxed_bare_face": "each element's outermost atom lies at a depth of 0.0 Å for Na, 1.4 Å for S and 2.9 Å for Tm", "hse06_gap_eV": 3.17, "r2scan_rvv10_gap_without_spin_orbit_coupling_eV": 2.67, "spin_orbit_coupling_included": true, "bare_ionisation_energy_eV": 3.58, "bare_electron_affinity_eV": 0.41}, "film": {"formula": "Zn3Mo2O9", "space_group": "P2_1/m", "lattice_lengths_A": [7.721, 7.091, 8.348], "face": "(001)", "cells_in_the_ending": 1, "outer_planes_before_relaxing": "Zn₂O₂, O at 1.2 Å, Zn₂O₄ at 1.6 Å, Mo₂O at 2.1 Å", "on_the_relaxed_bare_face": "each element's outermost atom lies at a depth of 0.0 Å for O, 0.2 Å for Zn and 2.2 Å for Mo", "note": "The lattice lengths are the unstrained crystal's, and the bare levels the strained film's.", "hse06_gap_eV": 4.4, "r2scan_rvv10_gap_without_spin_orbit_coupling_eV": 3.17, "spin_orbit_coupling_included": true, "bare_ionisation_energy_eV": 7.32, "bare_electron_affinity_eV": 2.91}, "fit": "1 cell of Zn₃Mo₂O₉(001) on 4 of NaTmS₂(0001), with [010] along [1-100], in 52.6 Å² and 132 atoms; the film is strained by +0.9% and −4.8% in the plane and +2.6% along its normal", "values": {"valence_offset_eV": -1.51, "conduction_offset_eV": -0.28, "work_of_separation_J_per_m2": 0.66, "shortest_distance_across_A": 2.28, "interface_dipole_eV": 2.22, "alignment": "staggered (type II), with the lower conduction edge in Zn₃Mo₂O₉ and the higher valence edge in NaTmS₂"}, "standard_errors": {}, "definitions": {"valence_offset_eV": "The film's valence edge less the substrate's.", "conduction_offset_eV": "The film's conduction edge less the substrate's.", "work_of_separation_J_per_m2": "The energy to part the interface into two relaxed slabs, with the film still strained.", "shortest_distance_across_A": "The shortest distance between an atom of the substrate and one of the film.", "interface_dipole_eV": "How far joining raises the film's levels against the substrate's, from where a common vacuum level puts them."}, "search": ["the learned potential PET-MAD, with D3's dispersion, relaxed 48 placings of 3 pairs of endings, and has a work of separation of 0.76 J/m² for this one", "NaTmS₂(0001) is made neutral by a partly filled outer plane, and ends, before relaxing and in 2 cells of its face, in Na, S₂ at 1.8 Å", "Zn₃Mo₂O₉ ends, before relaxing and in one cell of its face, in Zn₂O₂, O at 1.2 Å, Zn₂O₄ at 1.6 Å, Mo₂O at 2.1 Å", "the potential has no spin, and was given Y in place of Tm"], "other_endings": ["in the same DFT with Zn₃Mo₂O₉ ending in O, Zn₂O₄ at 0.4 Å, Mo₂O at 0.9 Å, O₂ at 2.4 Å, which ranks 0.04 J/m² behind: valence offset −0.23 eV, conduction offset +1.01 eV, dipole +3.86 eV and work of separation 0.62 J/m², with a bare ionisation energy of 7.67 eV for Zn₃Mo₂O₉ and O–Na nearest across (its joined cell's furthest atom, of Zn, moved 2.12 Å; less sure, for a rearranged joined cell and the start of a reaction or of mixing)", "in the same DFT with Zn₃Mo₂O₉ ending in O₂, Mo₂O at 1.9 Å, Zn₂O₄ at 2.4 Å, O at 2.8 Å (the cut goes through a plane of O₃, and leaves it partly filled, with O₂), which ranks 0.41 J/m² behind: valence offset −3.72 eV, conduction offset −2.48 eV, dipole +1.60 eV and work of separation 0.24 J/m², with a bare ionisation energy of 8.90 eV for Zn₃Mo₂O₉ and O–Na nearest across (its joined cell's furthest atom, of Zn, moved 0.60 Å)"], "bonding": "shortest distance across 2.28 Å (O–Na, the film's atom first); contacts within 1.17 times their covalent radii and 0.7 Å of both atoms' shortest: O–Na 11.4 per nm² at 2.28–2.65 Å, Zn–S 3.8 per nm² at 2.34–2.42 Å, Zn–Na 5.7 per nm² at 2.56–2.85 Å", "structure": {"cell_A": [[-5.844, -3.374, 0.0], [3.896, -6.748, 0.0], [0.0, 0.0, 56.0]], "symbols": "Na S S Tm Tm S S Na Na S S Tm Tm S S Na Na S S Tm Tm S S Na Na S S Tm Tm S S Na Na S S Tm Tm S S Na Na S S Tm Tm S S Na O O O Zn O O Zn O Mo Mo O O O O Mo Mo O Zn O O Zn O O O O Zn Zn O O O O Zn O O Zn O Mo Mo O O O O Mo Mo O Zn O O Zn O O O O Zn Zn O O O O Zn O O Zn O Mo Mo O O O O Mo Mo O Zn O O Zn O O O O Zn Zn O", "substrate_atoms": 48, "positions_from_the_learned_potential_A": [[-1.97, -3.39, 7.18], [-3.9, -4.5, 8.6], [-0.0, -4.5, 8.55], [0.01, -2.24, 10.09], [-1.97, -5.63, 10.14], [-1.93, -3.36, 11.65], [1.93, -3.38, 11.66], [0.0, -4.5, 13.44], [-3.9, -4.5, 13.44], [-1.95, -5.62, 15.22], [-0.0, -2.25, 15.22], [1.95, -3.37, 16.71], [-1.95, -3.37, 16.71], [0.0, -4.5, 18.2], [-3.9, -4.5, 18.2], [0.0, -2.25, 19.99], [-1.95, -5.62, 19.99], [-1.97, -3.38, 21.79], [-3.92, -6.71, 21.74], [-3.9, -4.52, 23.36], [0.01, -4.52, 23.28], [-0.04, -2.3, 24.88], [-1.91, -5.67, 24.79], [-2.06, -3.82, 26.66], [-0.03, -6.76, 7.18], [-1.95, -7.87, 8.6], [1.94, -7.87, 8.55], [1.96, -5.62, 10.09], [-0.02, -9.01, 10.14], [0.02, -6.74, 11.65], [3.88, -6.76, 11.66], [1.95, -7.87, 13.44], [-1.95, -7.87, 13.44], [-0.0, -9.0, 15.22], [1.95, -5.62, 15.22], [3.9, -6.75, 16.71], [0.0, -6.75, 16.71], [1.95, -7.87, 18.2], [-1.95, -7.87, 18.2], [1.95, -5.62, 19.99], [0.0, -9.0, 19.99], [0.01, -6.75, 21.72], [-5.81, -3.4, 21.76], [-1.97, -7.87, 23.24], [1.97, -7.85, 23.3], [2.0, -5.6, 24.74], [-0.05, -8.94, 24.81], [0.22, -6.33, 26.49], [-4.67, -3.4, 48.82], [2.29, -5.76, 48.56], [-0.26, -7.23, 48.56], [-1.72, -8.52, 48.34], [1.1, -2.88, 48.59], [-2.17, -4.76, 48.57], [-0.69, -3.55, 48.15], [-1.67, -1.86, 48.12], [-3.88, -4.78, 48.08], [1.36, -7.1, 47.83], [-1.8, -8.38, 46.41], [-0.3, -4.2, 46.36], [-3.99, -4.61, 46.33], [1.24, -6.9, 46.09], [-1.95, -8.13, 44.7], [-0.5, -3.87, 44.65], [-2.82, -6.63, 44.41], [-3.79, -4.93, 44.37], [0.19, -2.3, 44.21], [-2.22, -3.69, 44.24], [1.21, -6.84, 44.09], [3.09, -6.14, 43.96], [-0.34, -8.11, 43.96], [0.24, -5.17, 43.72], [-4.22, -4.18, 42.54], [-3.17, -2.63, 42.49], [-0.25, -0.95, 42.49], [1.78, -7.82, 42.43], [-2.68, -6.83, 41.25], [0.28, -2.48, 40.94], [-2.09, -3.86, 40.96], [-3.65, -5.17, 40.92], [3.22, -6.33, 40.78], [-0.25, -8.33, 40.78], [1.32, -7.05, 40.66], [0.35, -5.37, 40.46], [-1.94, -8.14, 40.32], [-0.51, -3.86, 40.16], [-3.71, -5.05, 38.94], [1.63, -7.58, 38.77], [-2.11, -7.83, 38.6], [-0.66, -3.61, 38.42], [-3.86, -4.81, 37.21], [1.46, -7.27, 37.05], [-4.73, -3.3, 36.9], [-1.8, -8.36, 36.7], [2.15, -5.7, 36.59], [-0.23, -7.09, 36.58], [-0.72, -3.5, 36.45], [1.19, -2.81, 36.42], [-2.29, -4.79, 36.4], [-1.69, -1.83, 36.11], [-2.25, -7.59, 34.93], [-1.21, -6.03, 34.88], [1.72, -4.35, 34.88], [-0.16, -4.48, 34.82], [-4.61, -3.49, 33.64], [2.25, -5.89, 33.33], [-0.12, -7.27, 33.35], [-1.68, -8.57, 33.31], [1.29, -2.99, 33.17], [-2.18, -4.98, 33.17], [-0.61, -3.7, 33.05], [-1.58, -2.02, 32.85], [-3.88, -4.79, 32.71], [1.45, -7.26, 32.55], [-1.64, -8.3, 31.32], [-0.2, -4.34, 31.18], [-4.08, -4.42, 31.0], [1.22, -7.09, 30.82], [-2.11, -8.1, 29.64], [-0.32, -4.14, 29.44], [-3.36, -6.87, 29.54], [-3.94, -4.94, 29.12], [0.03, -2.48, 28.91], [-1.98, -4.4, 28.92], [1.38, -7.15, 28.93], [3.18, -6.26, 29.03], [-0.75, -7.69, 28.51], [0.59, -5.31, 28.48], [-4.4, -4.06, 27.47], [-0.13, -9.0, 27.14], [-0.32, -1.31, 27.07], [-2.21, -1.44, 27.39]], "relaxed_positions_A": [[-1.97, -3.39, 7.18], [-3.9, -4.5, 8.6], [-0.0, -4.5, 8.55], [0.01, -2.24, 10.09], [-1.97, -5.63, 10.14], [-1.93, -3.36, 11.65], [1.93, -3.38, 11.66], [0.0, -4.5, 13.44], [-3.9, -4.5, 13.44], [-1.95, -5.62, 15.22], [0.0, -2.25, 15.22], [1.95, -3.37, 16.71], [-1.95, -3.37, 16.71], [0.0, -4.5, 18.2], [-3.9, -4.5, 18.2], [0.0, -2.25, 19.99], [-1.95, -5.62, 19.99], [-1.97, -3.36, 21.82], [-3.92, -6.71, 21.78], [-3.9, -4.51, 23.33], [0.01, -4.51, 23.27], [-0.04, -2.27, 24.83], [-1.92, -5.66, 24.74], [-2.03, -3.83, 26.61], [-0.03, -6.76, 7.18], [-1.95, -7.87, 8.6], [1.94, -7.87, 8.55], [1.96, -5.62, 10.09], [-0.02, -9.01, 10.14], [0.02, -6.74, 11.65], [3.88, -6.76, 11.66], [1.95, -7.87, 13.44], [-1.95, -7.87, 13.44], [0.0, -9.0, 15.22], [1.95, -5.62, 15.22], [3.9, -6.75, 16.71], [0.0, -6.75, 16.71], [1.95, -7.87, 18.2], [-1.95, -7.87, 18.2], [1.95, -5.62, 19.99], [0.0, -9.0, 19.99], [0.01, -6.75, 21.76], [-5.82, -3.39, 21.79], [-1.98, -7.86, 23.24], [1.96, -7.83, 23.28], [1.99, -5.59, 24.69], [-0.04, -8.95, 24.76], [0.2, -6.35, 26.43], [-4.66, -3.41, 48.79], [2.3, -5.78, 48.52], [-0.25, -7.25, 48.52], [-1.71, -8.53, 48.31], [1.11, -2.89, 48.56], [-2.15, -4.78, 48.54], [-0.68, -3.56, 48.12], [-1.66, -1.87, 48.08], [-3.87, -4.8, 48.04], [1.37, -7.12, 47.8], [-1.79, -8.4, 46.38], [-0.28, -4.21, 46.32], [-3.98, -4.63, 46.3], [1.25, -6.91, 46.06], [-1.94, -8.14, 44.67], [-0.49, -3.89, 44.61], [-2.81, -6.65, 44.37], [-3.78, -4.95, 44.33], [0.2, -2.32, 44.18], [-2.2, -3.71, 44.2], [1.22, -6.86, 44.05], [3.1, -6.16, 43.93], [-0.33, -8.13, 43.92], [0.25, -5.19, 43.69], [-4.21, -4.2, 42.51], [-3.16, -2.64, 42.45], [-0.23, -0.97, 42.45], [1.79, -7.84, 42.4], [-2.67, -6.85, 41.22], [0.29, -2.5, 40.91], [-2.07, -3.88, 40.92], [-3.64, -5.19, 40.88], [3.23, -6.35, 40.74], [-0.24, -8.35, 40.75], [1.34, -7.07, 40.63], [0.36, -5.39, 40.43], [-1.93, -8.16, 40.28], [-0.5, -3.88, 40.12], [-3.7, -5.07, 38.91], [1.64, -7.6, 38.73], [-2.1, -7.85, 38.56], [-0.65, -3.63, 38.39], [-3.85, -4.82, 37.18], [1.48, -7.29, 37.01], [-4.72, -3.32, 36.87], [-1.79, -8.38, 36.67], [2.16, -5.72, 36.55], [-0.22, -7.1, 36.55], [-0.71, -3.51, 36.41], [1.2, -2.83, 36.39], [-2.28, -4.81, 36.37], [-1.68, -1.85, 36.08], [-2.24, -7.6, 34.9], [-1.2, -6.05, 34.84], [1.73, -4.37, 34.84], [-0.14, -4.5, 34.79], [-4.6, -3.51, 33.61], [2.26, -5.9, 33.3], [-0.11, -7.29, 33.31], [-1.67, -8.59, 33.27], [1.3, -3.01, 33.13], [-2.17, -5.0, 33.14], [-0.59, -3.72, 33.02], [-1.57, -2.04, 32.82], [-3.86, -4.81, 32.67], [1.47, -7.28, 32.51], [-1.63, -8.34, 31.29], [-0.2, -4.35, 31.15], [-4.07, -4.45, 30.97], [1.23, -7.1, 30.79], [-2.11, -8.12, 29.62], [-0.31, -4.15, 29.41], [-3.37, -6.89, 29.53], [-3.93, -4.97, 29.08], [0.02, -2.49, 28.86], [-1.98, -4.42, 28.89], [1.37, -7.15, 28.9], [3.17, -6.27, 29.0], [-0.74, -7.71, 28.5], [0.59, -5.32, 28.43], [-4.4, -4.05, 27.46], [-0.11, -9.01, 27.09], [-0.31, -1.31, 27.02], [-2.21, -1.45, 27.35]], "largest_force_eV_per_A": 0.054}, "notes_on_the_results": {"warnings": ["NaTmS₂'s bare levels, and so the dipole, are those of its partly filled plane, and may be far from a real surface's. So may the line-up, where the crystals hardly bond."]}, "run_times": ["structure search with the learned potential PET-MAD and D3 (132 atoms): 472 s on 16 vCPUs (AMD EPYC).", "r²SCAN+rVV10 potentials and edges of a bulk crystal in our DFT code, 2 runs (4 to 28 atoms): 8 to 9 s each on 16 vCPUs (AMD EPYC, Intel Xeon).", "HSE06 band edges of a bulk crystal in our DFT code (4 atoms): 19 s on 16 vCPUs (AMD EPYC).", "HSE06 band edges of a bulk crystal in our DFT code (28 atoms): 12 s on 60 vCPUs (AMD EPYC).", "r²SCAN+rVV10 relaxation of a slab in our DFT code, 8 runs (48 to 132 atoms): 65 to 1,265 s each on 16 vCPUs (Intel Xeon).", "r²SCAN+rVV10 single point of a slab in our DFT code, 7 runs (48 to 132 atoms): 31 to 219 s each on 16 vCPUs (Intel Xeon)."]}